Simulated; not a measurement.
{"material": "Fd-3m Si(100) on I4/mcm RbN₃(001)", "family": "junctions of semiconductors and insulators", "design": {"substrate": "RbN3", "film": "Si", "fit": 1}, "method": "One abrupt interface between two stoichiometric slabs in vacuum, at 0 K, with the film strained to the substrate. Indices are on the axes of each space group's standard setting. Each crystal was relaxed beforehand in r²SCAN+rVV10 in VASP. The learned potential PET-MAD ranked its faces and endings, and with D3 chose the arrangement, and but for magnetic metals and some other magnets set the film's thinning and inner displacements and each slab's far face, which DFT holds as they are. r²SCAN+rVV10 in our DFT code (PAW, 480 eV, dipole correction) relaxed up to 6 Å on each side of the interface, and the same atoms of each slab alone, for up to three pairs of endings. The values are those of the pair with the highest work of separation less the cost of its two cuts, which is the potential's less what the bare slabs gain in DFT. Band edges are those of the unstrained bulk crystals in HSE06, plus any spin–orbit shift from r²SCAN in VASP, lined up by the atoms' potentials in each slab's middle, and followed to the interface along any field there.", "check_against_measurements": {"summary": "The valence offsets were compared with published measurements on 103 pairs, whatever face was measured, and the conduction offsets on 40, many of them derived from measured gaps. They were 0.91 and 0.93 eV off (root mean square). Half of the valence offsets were within 0.38 eV, but 19 missed by over 1 eV, and the worst by 3.9 eV. Sorted afterwards, those with a face that is said to be made neutral by a partly filled plane, or with a warning of a field, did no better than predicting no change, and those with a gap of over 6 eV were about 1.2 eV off. The work and the dipole are unchecked. About a fifth of the library was added after this comparison: most of its magnets, ordered alloys and semimetals, every crystal of over 24 atoms, and those with Pr, Nd or a noble gas.", "properties": {"valence offset": {"bar": "missed, with a mean error in a change of 0.92 eV, against a bar of 0.35 and 1.76 for predicting no change", "least_change_taken_as_resolved": "0.95 eV"}, "conduction offset": {"bar": "missed, with a mean error in a change of 0.70 eV, against a bar of 0.35 and 1.42 for predicting no change", "least_change_taken_as_resolved": "0.95 eV"}}}, "known_limit": "Our DFT code often warns that a k-mesh, which is shifted off Γ, lacks the crystal's symmetry. For 107 bulk crystals with that warning, the HSE06 gaps were within 0.1 eV of VASP's. Its effect on the slabs is untested.", "warnings": ["Nothing tests how far the two crystals would react in time, or whether this interface could be grown. Other faces, endings or oxygen contents can give very different values."], "caution": "Some of these results are doubtful; see the notes after them.", "substrate": {"formula": "RbN3", "space_group": "I4/mcm", "lattice_lengths_A": [6.255, 6.255, 7.357], "face": "(001)", "cells_in_the_ending": 1, "outer_planes_before_relaxing": "N₃, Rb₂ at 1.8 Å (the cut goes through a plane of N₆, and leaves it partly filled, with N₃)", "on_the_relaxed_bare_face": "each element's outermost atom lies at a depth of 0.0 Å for N and 1.4 Å for Rb", "hse06_gap_eV": 5.56, "r2scan_rvv10_gap_without_spin_orbit_coupling_eV": 4.67, "spin_orbit_coupling_included": true, "bare_ionisation_energy_eV": 6.47, "bare_electron_affinity_eV": 0.91}, "film": {"formula": "Si", "space_group": "Fd-3m", "lattice_lengths_A": [5.431, 5.431, 5.431], "face": "(100)", "cells_in_the_ending": 1, "outer_planes_before_relaxing": "Si, Si at 1.4 Å, Si at 2.7 Å", "note": "The lattice lengths are the unstrained crystal's, and the bare levels the strained film's.", "hse06_gap_eV": 1.12, "r2scan_rvv10_gap_without_spin_orbit_coupling_eV": 0.72, "spin_orbit_coupling_included": false, "bare_ionisation_energy_eV": 5.31, "bare_electron_affinity_eV": 4.2}, "fit": "5 cells of Si(100) on 2 of RbN₃(001), with [01-3] along [1-10], in 78.3 Å² and 175 atoms; the film is strained by +3.0% and +3.0% in the plane and −2.6% along its normal", "values": {"valence_offset_eV": 1.82, "conduction_offset_eV": -2.62, "work_of_separation_J_per_m2": 0.74, "shortest_distance_across_A": 1.76, "interface_dipole_eV": 0.66, "alignment": "straddling (type I), with the lower conduction edge in Si and the higher valence edge in Si"}, "standard_errors": {}, "definitions": {"valence_offset_eV": "The film's valence edge less the substrate's.", "conduction_offset_eV": "The film's conduction edge less the substrate's.", "work_of_separation_J_per_m2": "The energy to part the interface into two relaxed slabs, with the film still strained.", "shortest_distance_across_A": "The shortest distance between an atom of the substrate and one of the film.", "interface_dipole_eV": "How far joining raises the film's levels against the substrate's, from where a common vacuum level puts them."}, "search": ["the learned potential PET-MAD, with D3's dispersion, relaxed 32 placings of 2 pairs of endings, and has a work of separation of 0.80 J/m² for this one", "RbN₃ ends, before relaxing and in one cell of its face, in N₃, Rb₂ at 1.8 Å (the cut goes through a plane of N₆, and leaves it partly filled, with N₃)", "Si ends, before relaxing and in one cell of its face, in Si, Si at 1.4 Å, Si at 2.7 Å", "the far face of Si, away from the interface, is capped with hydrogen, which the count of atoms includes"], "other_endings": ["in the same DFT with RbN₃ ending in Rb, N₆ at 1.8 Å (the cut goes through a plane of Rb₂, and leaves it partly filled, with Rb), which ranks 0.60 J/m² behind: valence offset −0.22 eV, conduction offset −4.66 eV, dipole +1.64 eV and work of separation 0.15 J/m², with a bare ionisation energy of 3.45 eV for RbN₃ and Si–Rb nearest across (its joined cell's furthest atom, of Si, moved 1.13 Å; less sure, for next to no gap in the joined cell)"], "bonding": "shortest distance across 1.76 Å (Si–N, the film's atom first); contacts within 1.17 times their covalent radii and 0.7 Å of both atoms' shortest: Si–N 3.8 per nm² at 1.76–1.86 Å, Si–Rb 1.3 per nm² at 3.36 Å", "structure": {"cell_A": [[6.255, 6.255, 0.0], [-6.255, 6.255, 0.0], [0.0, 0.0, 56.0]], "symbols": "N N N Rb Rb N N N N N N Rb Rb N N N N N N Rb Rb N N N N N N Rb Rb N N N N N N Rb Rb N N N N N N Rb Rb N N N N N N Rb Rb N N N N N N Rb Rb N N N N N N Rb Rb N N N N N N Rb Rb N N N Si Si Si Si Si Si Si Si Si Si Si Si Si Si Si Si Si H H Si Si Si Si Si Si Si Si Si Si Si Si Si Si Si Si Si H H Si Si Si Si Si Si Si Si Si Si Si Si Si Si Si Si Si H H Si Si Si Si Si Si Si Si Si Si Si Si Si Si Si Si Si H H Si Si Si Si Si Si Si Si Si Si Si Si Si Si Si Si Si H H", "substrate_atoms": 80, "positions_from_the_learned_potential_A": [[-3.11, 6.25, 6.9], [-3.95, 7.08, 6.91], [3.98, 5.42, 6.91], [-6.25, 6.25, 8.44], [-3.12, 9.38, 8.43], [0.01, 3.13, 10.34], [-3.13, 6.25, 10.27], [-0.83, 10.21, 10.34], [0.84, 2.29, 10.33], [2.3, 5.42, 10.27], [-2.3, 7.08, 10.27], [3.13, 3.13, 12.19], [0.0, 0.0, 12.19], [-3.13, 6.26, 14.03], [0.0, 3.13, 14.03], [-3.96, 7.09, 14.03], [3.96, 5.42, 14.03], [-0.84, 8.55, 14.03], [0.84, 3.96, 14.03], [0.0, 0.0, 15.87], [3.13, 3.13, 15.87], [0.0, 3.13, 17.71], [-3.13, 6.26, 17.71], [-0.84, 10.22, 17.71], [0.84, 2.29, 17.71], [2.29, 5.42, 17.71], [-2.29, 7.09, 17.71], [3.11, 3.12, 19.54], [-6.23, 6.28, 19.56], [-3.12, 6.23, 21.55], [-0.03, 3.12, 21.53], [-3.93, 7.09, 21.63], [3.98, 5.47, 21.35], [-0.84, 8.57, 21.44], [0.79, 3.96, 21.47], [6.2, 6.24, 23.31], [3.21, 3.34, 23.22], [-3.55, 6.58, 24.98], [1.69, 5.22, 25.29], [-4.04, 7.66, 25.2], [3.14, 6.25, 6.9], [2.31, 7.08, 6.91], [-2.28, 5.42, 6.91], [0.01, 6.25, 8.44], [-3.12, 3.13, 8.43], [0.01, 9.38, 10.34], [3.13, 6.25, 10.27], [-0.83, 3.96, 10.34], [0.84, 8.55, 10.33], [-3.96, 5.42, 10.27], [3.96, 7.08, 10.27], [3.13, 9.38, 12.19], [0.0, 6.26, 12.19], [3.13, 6.26, 14.03], [-0.0, 9.38, 14.03], [2.29, 7.09, 14.03], [-2.29, 5.42, 14.03], [-0.84, 2.29, 14.03], [0.84, 10.22, 14.03], [0.0, 6.26, 15.87], [3.13, 9.38, 15.87], [-0.0, 9.38, 17.71], [3.13, 6.26, 17.71], [-0.84, 3.96, 17.71], [0.84, 8.55, 17.71], [-3.96, 5.42, 17.71], [3.96, 7.09, 17.71], [-3.13, 3.13, 19.56], [-0.03, 6.24, 19.54], [3.11, 6.26, 21.35], [-0.0, 9.4, 21.47], [2.24, 7.05, 21.35], [-2.32, 5.38, 21.48], [-0.86, 2.28, 21.59], [0.83, 10.23, 21.52], [-0.09, 6.29, 23.32], [3.01, 9.08, 23.34], [2.74, 5.83, 24.82], [-3.11, 5.56, 24.72], [3.95, 5.91, 25.22], [-3.77, 7.66, 47.74], [1.57, 3.18, 46.48], [3.46, 3.8, 45.16], [-2.15, 8.19, 43.83], [-4.03, 7.56, 42.51], [1.6, 3.18, 41.19], [3.48, 3.81, 39.87], [-2.15, 8.19, 38.55], [-4.03, 7.56, 37.22], [1.6, 3.18, 35.9], [3.48, 3.81, 34.58], [-2.15, 8.19, 33.26], [-4.03, 7.56, 31.93], [1.54, 3.14, 30.65], [3.5, 3.74, 29.52], [-2.1, 8.35, 27.94], [1.98, 2.04, 26.93], [-4.35, 7.46, 49.1], [-2.38, 8.12, 48.01], [4.99, 6.41, 47.74], [4.08, 8.19, 46.48], [-0.3, 2.55, 45.16], [0.35, 0.68, 43.83], [4.73, 6.31, 42.51], [4.11, 8.19, 41.19], [-0.27, 2.56, 39.87], [0.35, 0.68, 38.55], [4.73, 6.31, 37.22], [4.11, 8.19, 35.9], [-0.27, 2.56, 34.58], [0.35, 0.68, 33.26], [4.73, 6.31, 31.93], [4.05, 8.18, 30.6], [-0.36, 2.53, 29.25], [0.22, 0.66, 27.86], [4.74, 5.47, 26.77], [4.41, 6.21, 49.1], [0.12, 0.61, 48.01], [-2.51, 3.9, 47.74], [-3.43, 5.68, 46.48], [-1.55, 6.31, 45.16], [-0.9, 4.44, 43.83], [-2.78, 3.81, 42.51], [-3.4, 5.68, 41.19], [-1.52, 6.31, 39.87], [-0.9, 4.43, 38.55], [-2.78, 3.81, 37.22], [-3.4, 5.68, 35.9], [-1.52, 6.31, 34.58], [-0.9, 4.43, 33.26], [-2.78, 3.81, 31.93], [-3.35, 5.71, 30.57], [-1.49, 6.35, 29.16], [-0.87, 4.42, 27.84], [-2.58, 3.25, 26.69], [-3.1, 3.71, 49.1], [-1.13, 4.37, 48.01], [-0.01, 8.91, 47.74], [-0.93, 10.69, 46.48], [0.95, 11.31, 45.16], [1.6, 9.44, 43.83], [-0.27, 8.81, 42.51], [-0.9, 10.69, 41.19], [0.98, 11.31, 39.87], [1.6, 9.44, 38.55], [-0.27, 8.81, 37.22], [-0.9, 10.69, 35.9], [0.98, 11.31, 34.58], [1.6, 9.44, 33.26], [-0.27, 8.81, 31.93], [-0.83, 10.7, 30.65], [1.02, 11.37, 29.26], [1.59, 9.56, 27.84], [-0.49, 9.46, 26.47], [-0.59, 8.71, 49.1], [1.37, 9.37, 48.01], [1.24, 5.16, 47.74], [0.32, 6.93, 46.48], [2.2, 7.56, 45.16], [2.85, 5.69, 43.83], [0.98, 5.06, 42.51], [0.35, 6.94, 41.19], [2.23, 7.56, 39.87], [2.85, 5.68, 38.55], [0.98, 5.06, 37.22], [0.35, 6.94, 35.9], [2.23, 7.56, 34.58], [2.85, 5.68, 33.26], [0.98, 5.06, 31.93], [0.35, 6.94, 30.57], [2.19, 7.61, 29.21], [2.9, 5.55, 28.21], [1.37, 4.42, 26.84], [0.66, 4.96, 49.1], [2.62, 5.62, 48.01]], "relaxed_positions_A": [[-3.11, 6.25, 6.9], [-3.95, 7.08, 6.91], [3.98, 5.42, 6.91], [-6.25, 6.25, 8.44], [-3.12, 9.38, 8.43], [0.01, 3.13, 10.34], [-3.13, 6.25, 10.27], [-0.83, 10.21, 10.34], [0.84, 2.29, 10.33], [2.3, 5.42, 10.27], [-2.3, 7.08, 10.27], [3.13, 3.13, 12.19], [0.0, 0.0, 12.19], [-3.13, 6.26, 14.03], [0.0, 3.13, 14.03], [-3.96, 7.09, 14.03], [3.96, 5.42, 14.03], [-0.84, 8.55, 14.03], [0.84, 3.96, 14.03], [0.0, 0.0, 15.87], [3.13, 3.13, 15.87], [0.0, 3.13, 17.71], [-3.13, 6.26, 17.71], [-0.84, 10.22, 17.71], [0.84, 2.29, 17.71], [2.29, 5.42, 17.71], [-2.29, 7.09, 17.71], [3.12, 3.1, 19.56], [-6.19, 6.26, 19.59], [-3.12, 6.24, 21.46], [-0.01, 3.09, 21.49], [-3.93, 7.09, 21.58], [4.02, 5.44, 21.28], [-0.82, 8.55, 21.4], [0.81, 3.93, 21.4], [6.28, 6.18, 23.36], [3.25, 3.37, 23.23], [-3.48, 6.56, 24.87], [1.71, 5.15, 25.07], [-4.02, 7.62, 25.08], [3.14, 6.25, 6.9], [2.31, 7.08, 6.91], [-2.28, 5.42, 6.91], [0.01, 6.25, 8.44], [-3.12, 3.13, 8.43], [0.01, 9.38, 10.34], [3.13, 6.25, 10.27], [-0.83, 3.96, 10.34], [0.84, 8.55, 10.33], [-3.96, 5.42, 10.27], [3.96, 7.08, 10.27], [3.13, 9.38, 12.19], [0.0, 6.26, 12.19], [3.13, 6.26, 14.03], [0.0, 9.38, 14.03], [2.29, 7.09, 14.03], [-2.29, 5.42, 14.03], [-0.84, 2.29, 14.03], [0.84, 10.22, 14.03], [0.0, 6.26, 15.87], [3.13, 9.38, 15.87], [0.0, 9.38, 17.71], [3.13, 6.26, 17.71], [-0.84, 3.96, 17.71], [0.84, 8.55, 17.71], [-3.96, 5.42, 17.71], [3.96, 7.09, 17.71], [-3.11, 3.12, 19.59], [-0.04, 6.23, 19.54], [3.13, 6.22, 21.24], [0.03, 9.36, 21.47], [2.25, 6.99, 21.21], [-2.31, 5.39, 21.35], [-0.84, 2.25, 21.57], [0.88, 10.17, 21.54], [-0.13, 6.25, 23.3], [3.02, 8.75, 23.43], [2.67, 5.93, 24.6], [-3.01, 5.55, 24.61], [3.9, 6.05, 25.02], [-3.8, 7.76, 47.57], [1.54, 3.29, 46.31], [3.42, 3.91, 44.99], [-2.19, 8.29, 43.66], [-4.06, 7.67, 42.34], [1.57, 3.29, 41.02], [3.44, 3.91, 39.7], [-2.19, 8.29, 38.37], [-4.06, 7.67, 37.05], [1.57, 3.29, 35.73], [3.44, 3.91, 34.41], [-2.19, 8.29, 33.08], [-4.06, 7.67, 31.76], [1.5, 3.25, 30.47], [3.48, 3.84, 29.35], [-2.1, 8.45, 27.79], [1.97, 2.05, 26.79], [-4.38, 7.57, 48.92], [-2.42, 8.23, 47.84], [4.95, 6.51, 47.57], [4.04, 8.29, 46.31], [-0.33, 2.66, 44.99], [0.31, 0.79, 43.66], [4.69, 6.42, 42.34], [4.07, 8.29, 41.02], [-0.31, 2.66, 39.7], [0.32, 0.79, 38.37], [4.69, 6.42, 37.05], [4.07, 8.29, 35.73], [-0.31, 2.66, 34.41], [0.32, 0.79, 33.08], [4.69, 6.42, 31.76], [4.02, 8.29, 30.42], [-0.39, 2.61, 29.06], [0.16, 0.72, 27.67], [4.67, 5.53, 26.56], [4.37, 6.32, 48.92], [0.09, 0.72, 47.84], [-2.55, 4.01, 47.57], [-3.47, 5.79, 46.31], [-1.59, 6.41, 44.99], [-0.94, 4.54, 43.66], [-2.81, 3.91, 42.34], [-3.44, 5.79, 41.02], [-1.56, 6.42, 39.7], [-0.94, 4.54, 38.37], [-2.81, 3.91, 37.05], [-3.44, 5.79, 35.73], [-1.56, 6.42, 34.41], [-0.94, 4.54, 33.08], [-2.81, 3.91, 31.76], [-3.39, 5.82, 30.39], [-1.51, 6.44, 28.99], [-0.89, 4.53, 27.65], [-2.62, 3.28, 26.64], [-3.13, 3.81, 48.92], [-1.17, 4.47, 47.84], [-0.05, 9.01, 47.57], [-0.96, 10.79, 46.31], [0.92, 11.42, 44.99], [1.57, 9.55, 43.66], [-0.31, 8.92, 42.34], [-0.94, 10.79, 41.02], [0.94, 11.42, 39.7], [1.57, 9.54, 38.37], [-0.31, 8.92, 37.05], [-0.94, 10.79, 35.73], [0.94, 11.42, 34.41], [1.57, 9.54, 33.08], [-0.31, 8.92, 31.76], [-0.86, 10.81, 30.49], [0.97, 11.46, 29.09], [1.48, 9.65, 27.67], [-0.56, 9.54, 26.28], [-0.63, 8.82, 48.92], [1.34, 9.48, 47.84], [1.2, 5.26, 47.57], [0.29, 7.04, 46.31], [2.17, 7.66, 44.99], [2.82, 5.79, 43.66], [0.94, 5.16, 42.34], [0.32, 7.04, 41.02], [2.19, 7.67, 39.7], [2.82, 5.79, 38.37], [0.94, 5.16, 37.05], [0.32, 7.04, 35.73], [2.19, 7.67, 34.41], [2.82, 5.79, 33.08], [0.94, 5.16, 31.76], [0.31, 7.05, 30.4], [2.16, 7.7, 29.03], [2.85, 5.63, 28.04], [1.38, 4.45, 26.64], [0.62, 5.07, 48.92], [2.59, 5.72, 47.84]], "largest_force_eV_per_A": 0.117}, "notes_on_the_results": {"warnings": ["RbN₃'s bare levels, and so the dipole, are those of its partly filled plane, and may be far from a real surface's. So may the line-up, where the crystals hardly bond.", "The joined cell has rearranged, moving an atom of N in RbN₃ by 1.8 Å, and another search could end elsewhere."]}, "run_times": ["structure search with the learned potential PET-MAD and D3 (175 atoms): 580 s on 16 vCPUs (AMD EPYC).", "r²SCAN+rVV10 potentials and edges of a bulk crystal in our DFT code, 2 runs (2 to 8 atoms): 5 to 7 s each on 16 vCPUs (AMD EPYC, Intel Xeon).", "HSE06 band edges of a bulk crystal in our DFT code, 2 runs (2 to 8 atoms): 6 to 7 s each on 16 vCPUs (AMD EPYC, Intel Xeon).", "r²SCAN+rVV10 relaxation of a slab in our DFT code, 5 runs (80 to 175 atoms): 43 to 834 s each on 16 vCPUs (Intel Xeon).", "r²SCAN+rVV10 single point of a slab in our DFT code, 5 runs (80 to 175 atoms): 33 to 1,536 s each on 16 vCPUs (AMD EPYC, Intel Xeon)."]}